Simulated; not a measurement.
{"property": "how strain changes a point defect's energies", "host": "SiGe ordered as zinc blende", "formula": "SiGe", "defect": "P on a site of Ge paired with an interstitial H", "symbol": "P_Ge–H_i", "method": "Plane-wave PAW DFT, in a supercell of 256 sites with one k-point away from Γ, Gaussian smearing of 0.01 eV and no symmetry, at 0 K and without vibrations, dispersion or spin–orbit coupling. Each charge starts from its own lowest site, structure and spin, which a search of many sites, rebonded shapes and random moves had found in r²SCAN and HSE06, without strain and with an older build. HSE06 relaxed the atoms to 0.005 eV/Å without strain, and to 0.01 at each strain of the series. DD-r²SCAN and r²SCAN each moved the atoms again, without strain. Each method has its own lattice and elastic constants, and its cutoff's middle is 510 eV in HSE06, 570 eV in DD-r²SCAN and 570 eV in r²SCAN. DD-r²SCAN is a dielectric-dependent global hybrid on r²SCAN, whose 7.7% of exact exchange is the inverse of r²SCAN's optical permittivity. G₀W₀ gives only the slope of the host's gap, on r²SCAN's orbitals and lattice and among 6×6×6 k-points. Each relaxed cell was searched for lower electronic states. A strained one starts from the unstrained structure and magnetic order, so another form may come lower under strain. Dipoles come from the stress less the perfect supercell's, averaged over the defect's own symmetry.", "known_error": "Against measurements, and as a share of their mean size, HSE06 missed the volumes of 12 dopants in Si, Ge, GaAs and diamond by 20% on average, the pressure shifts of 16 levels in Si, Ge, GaAs and InP by 19%, and the traceless dipoles of 6 defects in Si and diamond by 26%, with every clear sign right. Most of those levels' shifts are largely the band's own. No other host was checked, and so no oxide or nitride.", "definitions": "Strain and stress are positive in tension. The conventional cell's a lies along x and its b in the plane of x and y, and tensors are listed as xx, yy, zz, yz, xz and xy. The elastic dipole is minus the formation energy's slope in the strain, with the atoms' chemical potentials fixed. The relaxation volume is that energy's slope in the pressure, where 1 Å³ is 6.24 meV/GPa. It's the crystal's change of volume at a fixed number of sites. An atom's listed neighbours are only its nearest, and may leave out bonds that are over about a tenth longer. Under biaxial strain the crystal is a film on the named plane with a free face, and under uniaxial stress a bar along the named direction with free sides, both by linear elasticity. Slopes are for the printed orientation under each equivalent plane or direction. The series takes at each sign the one that lowers the energy most, as if the defect could turn.", "notes": [], "host_crystal": {"space_group": "F-43m", "a_b_c_Å": {"HSE06": [5.551, 5.551, 5.551], "DD-r²SCAN": [5.538, 5.538, 5.538], "r²SCAN": [5.547, 5.547, 5.547]}, "volume_per_atom_Å3": {"HSE06": 21.38, "DD-r²SCAN": 21.24, "r²SCAN": 21.33}, "bulk_modulus_GPa": {"HSE06": 85, "DD-r²SCAN": 87, "r²SCAN": 84}, "elastic_constants_in_HSE06_GPa": {"C11": 150, "C12": 53, "C44": 76}, "band_gap_eV": {"HSE06": 1.1, "DD-r²SCAN": 1.08, "r²SCAN": 0.77}, "gap_under_pressure_meV_per_GPa": {"HSE06": -17.4, "DD-r²SCAN": -16.5, "r²SCAN": -17.6, "G₀W₀": -11.4}}, "states": [{"charge": 0, "net_spin_μB": 0, "structure_in_HSE06": {"point_group_within_0.04_Å": "3m", "in_words": "One P has 3 Si at 2.31 Å, and lies on a site of Ge, which in the perfect crystal has 4 neighbours at a mean 2.40 Å. One H lies between the sites, with 1 Si at 1.54 Å. One Si has 1 H at 1.54 Å and 3 Ge at 2.37 Å, and lies 0.70 Å from a site of Si, which in the perfect crystal has 4 neighbours at a mean 2.40 Å.", "nearest_atoms_Å": ["P 1.48 -1.48 -1.48", "Si -0.29 0.29 0.29", "H -1.18 1.18 1.18", "Si 0.21 -2.84 -2.84", "Si 2.84 -0.21 -2.84", "Si 2.84 -2.84 -0.21", "Ge -1.33 1.33 -1.57", "Ge -1.33 -1.57 1.33", "Ge 1.57 1.33 1.33"]}, "Bader_charges_and_volumes_in_HSE06": "P -1.46 e and 29.5 Å³; H -0.68 e and 6.9 Å³; Si +0.82 e and 16.4 Å³; the perfect host's Ge -0.29 e and 23.2 Å³; the perfect host's Si +0.29 e and 19.5 Å³", "elastic_dipole_eV": {"HSE06": [-0.2, -0.2, -0.2, 1.6, -1.6, -1.6], "DD-r²SCAN": [0.0, 0.0, 0.0, 1.5, -1.5, -1.5], "r²SCAN": [0.0, 0.0, 0.0, 1.5, -1.5, -1.5]}, "relaxation_volume_Å3": {"HSE06": -0.5, "DD-r²SCAN": 0.0, "r²SCAN": -0.1}, "slopes_of_the_formation_energy": {"meV_per_%_of_biaxial_strain": {"(0 0 1), (0 1 0), (1 0 0)": {"HSE06": 3, "DD-r²SCAN": 0, "r²SCAN": 0}}, "meV_per_%_of_strain_under_uniaxial_stress": {"[1 1 0], [0 1 -1], [1 0 1]": {"HSE06": 18, "DD-r²SCAN": 16, "r²SCAN": 15}, "[1 -1 0], [1 0 -1], [0 1 1]": {"HSE06": -15, "DD-r²SCAN": -16, "r²SCAN": -15}}}}], "agreement_of_the_methods": "Each of the defect's volumes and slopes has 3 methods. Of the 2 that aren't close to zero, they agree on every sign, and their range is a median 10% of the largest size.", "series_in_HSE06": {"hydrostatic_pressure": {"volume_change_%": [-1.5, 0.0, 1.5], "pressure_GPa": [1.32, 0.0, -1.23], "band_gap_eV": [1.074, 1.096, 1.118], "charge_0": {"change_in_formation_energy_meV": [-6, 0, 2], "mean_distance_from_P_to_its_3_nearest_Si_Å": [2.303, 2.311, 2.319], "mean_distance_from_H_to_its_1_nearest_Si_Å": [1.542, 1.538, 1.535]}}, "biaxial_strain_on_(0 0 1)_unless_another_is_named": {"strain_%": [-2.0, -1.0, 0.0, 1.0, 2.0], "stress_GPa": [-3.53, -1.71, 0.0, 1.6, 3.09], "volume_change_per_unit_strain": 1.29, "band_gap_eV": [0.855, 0.978, 1.096, 0.923, 0.756], "charge_0": {"change_in_formation_energy_meV": [-20, -6, 0, 0, -5], "mean_distance_from_P_to_its_3_nearest_Si_Å": [2.297, 2.304, 2.311, 2.318, 2.325], "mean_distance_from_H_to_its_1_nearest_Si_Å": [1.543, 1.541, 1.538, 1.536, 1.533]}}, "uniaxial_stress_along_[1 1 0]_unless_another_is_named": {"strain_%": [-1.0, 0.0, 1.0], "stress_GPa": [-1.62, 0.0, 1.55], "volume_change_per_unit_strain": 0.62, "band_gap_eV": [0.99, 1.096, 1.006], "charge_0": {"direction": ["[1 1 0]", null, "[1 -1 0]"], "change_in_formation_energy_meV": [-19, 0, -18], "mean_distance_from_P_to_its_3_nearest_Si_Å": [2.305, 2.311, 2.312], "mean_distance_from_H_to_its_1_nearest_Si_Å": [1.538, 1.538, 1.536]}}}, "run_times": ["HSE06 relaxation and search for lower states of the perfect supercell, in the DFT code (256 atoms): 78 s on one H200.", "HSE06 relaxation and search for lower states, in the DFT code (257 atoms): 86 s on one H200.", "HSE06 relaxations and searches for lower states under strain of the perfect supercell, in the DFT code, 2 runs (256 atoms): 139 to 271 s each on one H200.", "HSE06 relaxations and searches for lower states under strain of the perfect supercell, in the DFT code, 2 runs (256 atoms): 153 to 154 s each on one H100.", "HSE06 relaxations and searches for lower states under strain, in the DFT code (257 atoms): 623 s on one H200.", "DD-r²SCAN relaxation and search for lower states of the perfect supercell, in the DFT code (256 atoms): 102 s on one H200.", "DD-r²SCAN relaxation and search for lower states, in the DFT code (257 atoms): 110 s on one H200.", "r²SCAN relaxation and search for lower states of the perfect supercell, in the DFT code (256 atoms): 176 s on 32 vCPUs (AMD EPYC).", "r²SCAN relaxation and search for lower states, in the DFT code (257 atoms): 325 s on 32 vCPUs (AMD EPYC)."]}